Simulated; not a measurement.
{"series": "The 180° wall on (10-10), the zigzag inversion boundary IDB*, in AlN alloyed with Zn and Hf in the ratio 1:1, in arrangement 1", "what_changes": "the share of its Al that is replaced", "about": "These values are gathered from the members' own records, and the series may have further members that aren't given here. A pair of members is compared in the methods that have both. The methods disagree on it if two put it in opposite orders, each by more than any stated margin, and it's otherwise too close to tell if one is within that margin. Signs are counted likewise. A percentage is null where the mean size is within the margin. Agreement between methods doesn't show that they're right.", "quantities": [{"quantity": "the wall's energy, in mJ/m²", "methods_and_checks": ["Plane-wave PAW DFT at 0 K in the DFT code. The structures are r²SCAN+rVV10's, and the other methods are single points on those, scaled to their own lattices. No directly measured wall energy was found to check these against."], "members": [{"member": "7.4%", "r²SCAN+rVV10": 234.0, "r²SCAN": 223.0, "PBEsol": 229.0, "LDA": 241.0, "HSE06": 224.0}, {"member": "16.7%", "r²SCAN+rVV10": 217.0, "r²SCAN": 206.0, "PBEsol": 209.0, "LDA": 220.0, "HSE06": 204.0}, {"member": "25.9%", "r²SCAN+rVV10": 188.0, "r²SCAN": 178.0, "PBEsol": 178.0, "LDA": 190.0, "HSE06": 175.0}, {"member": "33.3%", "r²SCAN+rVV10": 193.0, "r²SCAN": 184.0, "PBEsol": 182.0, "LDA": 194.0, "HSE06": 179.0}, {"member": "42.6%", "r²SCAN+rVV10": 204.0, "r²SCAN": 194.0, "PBEsol": 191.0, "LDA": 203.0, "HSE06": 187.0}, {"member": "50.0%", "r²SCAN+rVV10": 176.0, "r²SCAN": 167.0, "PBEsol": 164.0, "LDA": 174.0, "HSE06": 160.0}], "agreement": {"margin": 10.0, "all methods": {"on_each_member's_sign": {"agree": 6, "disagree": 0}, "on_each_pair's_order": {"agree": 13, "disagree": 0, "too_close_to_tell": 2}}, "r²SCAN against r²SCAN+rVV10": {"on_each_member's_sign": {"agree": 6, "disagree": 0}, "on_each_pair's_order": {"agree": 13, "disagree": 0, "too_close_to_tell": 2}, "mean_difference": -10.0, "mean_absolute_difference_as_percent_of_the_mean_size": 5.0, "mean_absolute_difference_in_changes_between_members_as_percent_of_their_mean_size": 4.1}, "PBEsol against r²SCAN+rVV10": {"on_each_member's_sign": {"agree": 6, "disagree": 0}, "on_each_pair's_order": {"agree": 13, "disagree": 0, "too_close_to_tell": 2}, "mean_difference": -9.83, "mean_absolute_difference_as_percent_of_the_mean_size": 4.9, "mean_absolute_difference_in_changes_between_members_as_percent_of_their_mean_size": 13.7}, "LDA against r²SCAN+rVV10": {"on_each_member's_sign": {"agree": 6, "disagree": 0}, "on_each_pair's_order": {"agree": 13, "disagree": 0, "too_close_to_tell": 2}, "mean_difference": 1.67, "mean_absolute_difference_as_percent_of_the_mean_size": 1.3, "mean_absolute_difference_in_changes_between_members_as_percent_of_their_mean_size": 14.9}, "HSE06 against r²SCAN+rVV10": {"on_each_member's_sign": {"agree": 6, "disagree": 0}, "on_each_pair's_order": {"agree": 13, "disagree": 0, "too_close_to_tell": 2}, "mean_difference": -13.8, "mean_absolute_difference_as_percent_of_the_mean_size": 6.8, "mean_absolute_difference_in_changes_between_members_as_percent_of_their_mean_size": 11.6}}}, {"quantity": "the mean barrier to one step of the wall, in mJ/m²", "methods_and_checks": ["Plane-wave PAW DFT at 0 K in the DFT code. The structures are r²SCAN+rVV10's, and the other methods are single points on those, scaled to their own lattices. These barriers are for a periodic cell, and none has been checked against a measurement. In AlN eight defects' effects on one changed by 100% of their mean size, on average, in a cell of twice the area. The wall was held flat, so that all the rows of atoms in one plane reverse together. A wall that moves row by row meets lower barriers."], "members": [{"member": "7.4%", "r²SCAN+rVV10": 487.0, "r²SCAN": 486.0, "PBEsol": 446.0, "LDA": 470.0, "HSE06": 483.0}, {"member": "16.7%", "r²SCAN+rVV10": 366.0, "r²SCAN": 364.0, "PBEsol": 334.0, "LDA": 351.0, "HSE06": 360.0}, {"member": "25.9%", "r²SCAN+rVV10": 367.0, "r²SCAN": 366.0, "PBEsol": 331.0, "LDA": 348.0, "HSE06": 364.0}, {"member": "33.3%", "r²SCAN+rVV10": 328.0, "r²SCAN": 328.0, "PBEsol": 294.0, "LDA": 307.0, "HSE06": 326.0}, {"member": "42.6%", "r²SCAN+rVV10": 286.0, "r²SCAN": 285.0, "PBEsol": 257.0, "LDA": 269.0, "HSE06": 280.0}, {"member": "50.0%", "r²SCAN+rVV10": 270.0, "r²SCAN": 269.0, "PBEsol": 240.0, "LDA": 253.0, "HSE06": 265.0}], "agreement": {"margin": 10.0, "all methods": {"on_each_member's_sign": {"agree": 6, "disagree": 0}, "on_each_pair's_order": {"agree": 14, "disagree": 0, "too_close_to_tell": 1}}, "r²SCAN against r²SCAN+rVV10": {"on_each_member's_sign": {"agree": 6, "disagree": 0}, "on_each_pair's_order": {"agree": 14, "disagree": 0, "too_close_to_tell": 1}, "mean_difference": -1.0, "mean_absolute_difference_as_percent_of_the_mean_size": 0.3, "mean_absolute_difference_in_changes_between_members_as_percent_of_their_mean_size": 0.7}, "PBEsol against r²SCAN+rVV10": {"on_each_member's_sign": {"agree": 6, "disagree": 0}, "on_each_pair's_order": {"agree": 14, "disagree": 0, "too_close_to_tell": 1}, "mean_difference": -33.7, "mean_absolute_difference_as_percent_of_the_mean_size": 9.6, "mean_absolute_difference_in_changes_between_members_as_percent_of_their_mean_size": 5.9}, "LDA against r²SCAN+rVV10": {"on_each_member's_sign": {"agree": 6, "disagree": 0}, "on_each_pair's_order": {"agree": 14, "disagree": 0, "too_close_to_tell": 1}, "mean_difference": -17.7, "mean_absolute_difference_as_percent_of_the_mean_size": 5.0, "mean_absolute_difference_in_changes_between_members_as_percent_of_their_mean_size": 2.6}, "HSE06 against r²SCAN+rVV10": {"on_each_member's_sign": {"agree": 6, "disagree": 0}, "on_each_pair's_order": {"agree": 14, "disagree": 0, "too_close_to_tell": 1}, "mean_difference": -4.33, "mean_absolute_difference_as_percent_of_the_mean_size": 1.2, "mean_absolute_difference_in_changes_between_members_as_percent_of_their_mean_size": 2.2}}}]}